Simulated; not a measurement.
{"property": "migration barrier, by several methods", "host": "HfO2", "host_structure": "polar orthorhombic", "defect": "vacancy of Hf", "charge": -4, "unpaired_electrons": 0, "definition": "One hop of an atom of Hf into the fully charged vacancy, over the second shortest distance between two sites of that element (in r²SCAN's perfect crystal, 3.47 Å), counted from the lower of its two ends. It had one elastic band, and no other path or form was sought, so it needn't be the barrier to long-range diffusion. That charge needn't be the stable one.", "in_every_method": "The structures are r²SCAN's, in fixed supercells on the host's r²SCAN lattice, and the other methods' values are at those. A method shares the doubts of those that it builds on. There is no zero-point, thermal or spin–orbit term, and the two functionals have no added dispersion term. The supercells have no spin polarisation. A charged cell has a uniform background, and no correction, which would nearly cancel in a barrier.", "check_against_measurements": "The measured barriers were in cubic halides, LiH, MgO and SrTiO₃, and all but one were under 1 eV, so they say little of other oxides, nitrides or higher charges, whose errors may be several times as large.", "methods": [{"method": "r²SCAN", "program": "dft", "how": "Plane-wave PAW DFT at 520 eV, in 288 sites. The structures were relaxed with Γ alone, and the value is from single points with one mean-value k-point.", "known_error": "It missed 18 measured barriers of vacancies in simple salts and oxides by 0.10 eV on average (at worst 0.34 too low).", "doubts": ["Some of these results are doubtful; see the notes after them."], "barrier_eV": 4.55, "energies_of_the_band's_images_as_relaxed_eV": [0.0, 1.26, 3.17, 4.55, 3.27, 1.03, 0.0], "notes_on_the_results": {"doubts": ["In 96 sites r²SCAN's value is 4.78 eV, so it may not be converged with the cell's size."]}}, {"method": "HSE06", "program": "dft", "how": "r²SCAN's value, plus the change from r²SCAN to HSE06 in self-consistent single points, in 96 sites at 520 eV with 2×2×2 k-points.", "known_error": "It missed 18 measured barriers of vacancies in simple salts and oxides by 0.12 eV on average (at worst 0.38 too low).", "doubts": ["Some of these results are doubtful; see the notes after them."], "barrier_eV": 4.54, "notes_on_the_results": {"doubts": ["r²SCAN's value in the smaller cell, where this and the later corrections are taken, differs from the larger cell's by 0.23 eV."]}}, {"method": "RPA+ on r²SCAN's orbitals", "program": "dft", "how": "r²SCAN's value, plus the change from r²SCAN to exact exchange with random-phase correlation and a local short-range correction, evaluated once on r²SCAN's orbitals. That is for the whole cell of 96 sites at 500 eV, without the cores' correlation, at the one k-point (½, ½, 0).", "known_error": "It missed 18 measured barriers of vacancies in simple salts and oxides by 0.09 eV on average (at worst 0.33 too low). Another k-point moved its change by up to 0.24 eV in a test with a small gap, and by 0.03 or less in four others.", "barrier_eV": 4.71, "each_run_with_its_scf": ["61.5 minutes on 60 vCPUs, with 37 GiB", "55.5 minutes on 60 vCPUs, with 37 GiB"]}, {"method": "RPA+ on HSE06's orbitals", "program": "dft", "how": "HSE06's value, plus the change from HSE06 to exact exchange with random-phase correlation and a local short-range correction, evaluated once on HSE06's orbitals. That is for the whole cell of 96 sites at 500 eV, without the cores' correlation, at the one k-point (½, ½, 0).", "known_error": "It missed 18 measured barriers of vacancies in simple salts and oxides by 0.09 eV on average (at worst 0.34 too low). Other k-points moved its change by up to 0.05 eV in five hops in Si and Ge.", "barrier_eV": 4.74, "each_run_with_its_scf": ["38.6 minutes on 60 vCPUs, with 58 GiB", "97.0 minutes on 60 vCPUs, with 58 GiB"]}, {"method": "CCSD(T) embedded in RPA+", "program": "dft", "how": "The value in RPA+ on HSE06's orbitals, plus the change when coupled cluster with singles, doubles and perturbative triples replaces it for a region around the defect, in the same cell and at the same k-point. It keeps about 8 to 11 virtual natural orbitals for each occupied one, with an MP2 correction for more. The rest of the crystal stays in RPA+.", "known_error": "It missed 18 measured barriers of vacancies in simple salts and oxides by 0.09 eV on average (at worst 0.34 too low). A larger region or more virtual orbitals moved it by up to 0.03 eV in five simple closed-shell hops.", "why_null": "It wasn't run, since a region of whole shells, with all the nearest neighbours of the atoms that change, would have over about 48 occupied orbitals, the limit that was set for these machines' memory.", "barrier_eV": null}], "structures": {"about": "r²SCAN's places in the smaller cell, in Å, of the atoms near the change, at the minimum and then at the saddle, where like atoms are paired by nearness.", "unit_cell_ang": [[0.0, 5.03, 0.0], [0.0, 0.0, 5.059], [5.246, 0.0, 0.0]], "supercell_ang": [[10.493, 0.0, 0.0], [5.246, 10.061, 0.0], [5.246, 0.0, 10.118]], "atoms": ["Hf 0.00 0.00 0.00 → 0.00 -2.00 -0.92", "O 1.19 -1.23 -1.15 → 1.73 -1.56 -1.59", "O -0.86 -3.24 -0.21 → -1.06 -3.44 -0.18", "O -1.61 -0.79 -1.10 → -1.69 -1.08 -1.22", "Hf 2.26 0.04 -2.45 → 2.33 0.17 -2.51", "Hf 2.59 -2.23 0.01 → 2.81 -2.18 0.04", "O 1.21 -1.32 1.35 → 0.91 -1.59 0.89", "O -0.85 1.79 -0.61 → -0.90 1.91 -0.68", "O -1.39 -0.87 1.38 → -1.63 -0.99 1.36", "O 1.74 1.13 -0.63 → 1.89 1.10 -0.74", "O 0.52 1.06 1.90 → 0.52 1.03 2.24", "O 3.75 -0.86 -1.22 → 3.90 -0.75 -1.22", "O 1.36 -1.12 -3.85 → 1.40 -1.04 -3.92", "O 1.78 -3.99 -0.58 → 1.57 -3.86 -0.58", "O 3.15 -3.22 -3.13 → 3.19 -3.24 -3.20", "O 0.58 -4.07 -3.20 → 0.54 -3.95 -3.10", "Hf -2.55 -2.24 0.05 → -2.83 -2.26 0.16", "O 0.52 1.11 -3.15 → 0.57 1.16 -3.21", "O 3.90 -0.91 -3.72 → 3.93 -0.87 -3.76", "O 4.39 -3.23 -0.62 → 4.39 -3.23 -0.65"]}, "run_times": ["r²SCAN relaxation of the crystal, in the DFT code (12 atoms): 36 s on 16 vCPUs (AMD EPYC).", "r²SCAN relaxation, in the DFT code, 4 runs (95 to 287 atoms): 33 to 143 s each on 16 vCPUs (AMD EPYC).", "r²SCAN elastic band, in the DFT code, 2 runs (95 to 287 atoms): 139 to 342 s each on 32 vCPUs (AMD EPYC).", "r²SCAN single point, in the DFT code, 4 runs (95 to 287 atoms): 41 to 151 s each on 16 vCPUs (AMD EPYC).", "HSE06 single point, in the DFT code, 2 runs (95 atoms): 218 s each on 16 vCPUs (AMD EPYC).", "RPA+ single point on r²SCAN's orbitals, in the DFT code, 2 runs (95 atoms): 3,334 to 3,688 s each on 60 vCPUs (Intel Xeon).", "RPA+ single point on HSE06's orbitals, in the DFT code, 2 runs (95 atoms): 2,316 to 5,824 s each on 60 vCPUs (AMD EPYC, Intel Xeon)."]}